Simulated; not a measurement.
{"material": "Fm-3m LaMg₃(100) on R-3m Bi₂Te₃(0001)", "family": "metals on semiconductors and insulators", "design": {"substrate": "Bi2Te3", "film": "LaMg3", "fit": 1}, "method": "One abrupt interface between two stoichiometric slabs in vacuum, at 0 K, with the film strained to the substrate. Indices are on the axes of each space group's standard setting. Each crystal was relaxed beforehand in r²SCAN+rVV10 in VASP. The learned potential PET-MAD ranked its faces and endings, and with D3 chose the arrangement, and but for magnetic metals and some other magnets set the film's thinning and inner displacements and each slab's far face, which DFT holds as they are. r²SCAN+rVV10 in our DFT code (PAW, 480 eV, dipole correction) relaxed up to 6 Å on each side of the interface, and the same atoms of each slab alone, for up to three pairs of endings. The values are those of the pair with the highest work of separation less the cost of its two cuts, which is the potential's. Band edges are those of the unstrained bulk crystals in HSE06, plus any spin–orbit shift, lined up by the atoms' potentials in each slab's middle, and followed to the interface along any field there. The spin–orbit shifts of Bi₂Te₃ are HSE06's own, on that build. They're how far the whole zone's edges move, against the mean potential, when the coupling is turned on.", "check_against_measurements": {"summary": "The barriers were compared with published measurements on 249 pairs, whatever face was measured and with a pair's two barriers related by its measured gap, and were 0.45 eV off for electrons and 0.53 for holes (root mean square), with the largest misses on wide gaps. Their differences between two substrates under one metal beat predicting none, though for electrons only narrowly without the gaps of over 5 eV, but those between two metals on one substrate didn't: they were 0.44 eV off against 0.38, though 70% of those measured at 0.2 eV or more had the right sign. The works were compared with those of 62 pairs, mostly from liquid drops on ceramics or glass and then raised by 28% (the median by which the solid metals' calculated surface energies exceed their liquids' measured surface tensions), and were 0.76 J/m² too high on average, most of all on nitrides, SiC and diamond, and their differences were worse than predicting none (1.04 against 0.54 J/m²). The dipole is unchecked. Where two metals' barriers were calculated to differ by 0.65 eV or more, the measured difference was typically a third of that, so a ranking of metals is the calculation's, and may not hold in real contacts. The 25 electron barriers that were calculated at 0.6 eV or less, with 1.5 eV or more for holes, were 0.5 eV too low on average. About a fifth of the library was added after this comparison: most of its magnets, ordered alloys and semimetals, every crystal of over 24 atoms, and those with Pr, Nd or a noble gas. Eleven electron barriers with those metals, seven of them Cr's, were then 0.77 eV off, or 0.43 without Cr on BN, which was 2.2 eV too low. Three more were stopped unfinished.", "properties": {"electron barrier": {"bar": "missed, with an error in a change of substrate of 0.63 eV, against a bar of 0.40 and 1.31 for predicting no change", "least_change_taken_as_resolved": "0.65 eV"}, "hole barrier": {"bar": "missed, with an error in a change of substrate of 0.80 eV, against a bar of 0.40 and 1.71 for predicting no change", "least_change_taken_as_resolved": "0.8 eV"}}, "failed": {"a barrier's change between two metals on one substrate": "an error of 0.44 eV, against a bar of 0.40 and 0.38 for predicting no change", "work of separation": "an error in a change of 1.04 J/m², against a bar of 0.45 and 0.54 for predicting no change"}}, "known_limit": "Against measurements of liquid metals on crystals with a gap, this method's works of separation did worse than predicting no change. They are those of ideal, clean faces, and can be many times the measured ones, above all on diamond, SiC and nitrides. Our DFT code often warns that a k-mesh, which is shifted off Γ, lacks the crystal's symmetry. For 107 bulk crystals with that warning, the HSE06 gaps were within 0.1 eV of VASP's. Its effect on the slabs is untested.", "warnings": ["Nothing tests how far the two crystals would react in time, or whether this interface could be grown. Other faces, endings or oxygen contents can give very different values."], "caution": "Some of these results are doubtful; see the notes after them.", "substrate": {"formula": "Bi2Te3", "space_group": "R-3m", "lattice_lengths_A": [4.393, 4.393, 31.582], "face": "(0001)", "cells_in_the_ending": 1, "outer_planes_before_relaxing": "Te, Bi at 1.7 Å", "on_the_relaxed_bare_face": "each element's outermost atom lies at a depth of 0.0 Å for Te and 1.7 Å for Bi", "hse06_gap_eV": 0.08, "r2scan_rvv10_gap_without_spin_orbit_coupling_eV": 0.72, "spin_orbit_coupling_included": true, "bare_ionisation_energy_eV": 5.29, "bare_electron_affinity_eV": 5.21}, "film": {"formula": "LaMg3", "space_group": "Fm-3m", "lattice_lengths_A": [7.47, 7.47, 7.47], "face": "(100)", "cells_in_the_ending": 1, "outer_planes_before_relaxing": "LaMg, Mg₂ at 1.9 Å", "on_the_relaxed_bare_face": "each element's outermost atom lies at a depth of 0.0 Å for La and 0.3 Å for Mg", "note": "The lattice lengths are the unstrained crystal's, and the bare levels the strained film's.", "bare_work_function_eV": 3.17}, "fit": "3 cells of LaMg₃(100) on 5 of Bi₂Te₃(0001), with [001] along [10-10], in 83.6 Å² and 123 atoms; the film is strained by +1.9% and −2.0% in the plane and +0.2% along its normal", "values": {"electron_barrier_eV": null, "hole_barrier_eV": null, "work_of_separation_J_per_m2": 1.8, "shortest_distance_across_A": 2.76, "interface_dipole_eV": null}, "standard_errors": {"electron_barrier_eV": null, "hole_barrier_eV": null, "interface_dipole_eV": null}, "definitions": {"electron_barrier_eV": "The substrate's conduction edge less the Fermi level.", "hole_barrier_eV": "The Fermi level less the substrate's valence edge.", "work_of_separation_J_per_m2": "The energy to part the interface into two relaxed slabs, with the film still strained.", "shortest_distance_across_A": "The shortest distance between an atom of the substrate and one of the film.", "interface_dipole_eV": "How far joining raises the film's levels against the substrate's, from where a common vacuum level puts them.", "standard_errors": "Rough allowances for tied endings, a field in a slab, charge in r²SCAN's bands or a semimetal's gap on the k-mesh. They aren't statistical, and leave out the method's own error."}, "search": ["the learned potential PET-MAD, with D3's dispersion, relaxed 32 placings of 2 pairs of endings, and has a work of separation of 1.97 J/m² for this one", "Bi₂Te₃ ends, before relaxing and in one cell of its face, in Te, Bi at 1.7 Å", "LaMg₃ ends, before relaxing and in one cell of its face, in LaMg, Mg₂ at 1.9 Å"], "other_endings": null, "bonding": "shortest distance across 2.76 Å (Mg–Te, the film's atom first); contacts within 1.17 times their covalent radii and 0.7 Å of both atoms' shortest: Mg–Te 10.8 per nm² at 2.76–3.14 Å, La–Te 13.2 per nm² at 3.11–3.32 Å, La–Bi 2.4 per nm² at 3.41–3.58 Å", "structure": {"cell_A": [[0.0, 7.609, 0.0], [-10.983, -3.805, 0.0], [0.0, 0.0, 60.48]], "symbols": "Te Bi Te Bi Te Te Bi Te Bi Te Te Bi Te Bi Te Te Bi Te Bi Te Te Bi Te Bi Te Te Bi Te Bi Te Te Bi Te Bi Te Te Bi Te Bi Te Te Bi Te Bi Te Te Bi Te Bi Te Te Bi Te Bi Te Te Bi Te Bi Te Te Bi Te Bi Te Te Bi Te Bi Te Te Bi Te Bi Te Mg Mg La Mg Mg Mg La Mg Mg Mg La Mg Mg Mg La Mg Mg Mg La Mg Mg Mg La Mg Mg Mg La Mg Mg Mg La Mg Mg Mg La Mg Mg Mg La Mg Mg Mg La Mg Mg Mg La Mg", "substrate_atoms": 75, "positions_from_the_learned_potential_A": [[-8.78, 0.0, 7.87], [-6.58, 1.27, 9.58], [-8.78, 2.54, 11.64], [-8.79, 0.0, 13.68], [-6.59, 1.27, 15.4], [-8.79, 2.54, 18.41], [-6.59, 3.8, 20.13], [-6.59, 1.27, 22.17], [-8.79, 2.54, 24.21], [-6.59, 3.8, 25.93], [-6.59, 1.27, 28.94], [-8.79, 2.54, 30.66], [-8.85, -0.06, 32.56], [-6.18, 0.13, 35.29], [-7.93, 2.13, 38.42], [-4.39, 0.0, 7.87], [-2.19, 1.27, 9.58], [-4.39, 2.54, 11.64], [-4.39, 0.0, 13.68], [-2.2, 1.27, 15.4], [-4.39, 2.54, 18.41], [-2.2, 3.8, 20.13], [-2.2, 1.27, 22.17], [-4.39, 2.54, 24.21], [-2.2, 3.8, 25.93], [-2.2, 1.27, 28.94], [-4.39, 2.54, 30.66], [-4.39, -0.01, 32.74], [-2.52, 1.61, 34.42], [-4.11, 1.37, 38.05], [-6.58, 3.81, 7.87], [-4.39, 5.08, 9.58], [-6.59, -1.26, 11.64], [-6.59, 3.8, 13.68], [-4.39, 5.07, 15.4], [-6.59, -1.27, 18.41], [-4.39, -0.0, 20.13], [-4.39, 5.07, 22.17], [-6.59, -1.27, 24.21], [-4.39, -0.0, 25.93], [-4.39, 5.07, 28.94], [-6.59, -1.27, 30.66], [-6.53, 3.85, 32.8], [-5.12, 2.95, 35.39], [-7.61, -1.51, 38.09], [-10.98, -3.8, 7.87], [-8.78, -2.53, 9.58], [-10.98, -1.26, 11.64], [-10.98, -3.8, 13.68], [-8.79, -2.54, 15.4], [-10.98, -1.27, 18.41], [-8.79, -0.0, 20.13], [-8.79, -2.54, 22.17], [-10.98, -1.27, 24.21], [-8.79, -0.0, 25.93], [-8.79, -2.54, 28.94], [-0.0, 2.54, 30.66], [-0.01, 0.01, 32.68], [-8.91, 4.23, 34.67], [-0.12, 0.94, 37.15], [-2.19, 3.81, 7.87], [-10.98, 1.27, 9.58], [-2.19, 6.34, 11.64], [-2.2, 3.8, 13.68], [-0.0, 5.07, 15.4], [-2.2, 6.34, 18.41], [-0.0, 7.61, 20.13], [-0.0, 5.07, 22.17], [-2.2, 6.34, 24.21], [-0.0, 7.61, 25.93], [-10.98, 1.27, 28.94], [-2.2, 6.34, 30.66], [-2.09, 3.85, 32.67], [-9.01, 1.21, 35.22], [-2.41, 4.97, 37.44], [-0.38, 5.84, 52.61], [-7.7, 2.05, 52.61], [-9.54, 3.95, 50.63], [-9.53, 0.14, 50.66], [-7.7, 2.04, 48.79], [-0.37, 5.85, 48.79], [-9.54, 0.14, 46.97], [-9.54, 3.94, 46.97], [-0.38, 5.84, 45.1], [-7.71, 2.04, 45.1], [-9.56, 3.97, 43.25], [-9.46, 0.12, 43.41], [-7.7, 2.06, 41.32], [-10.98, 1.74, 41.38], [-10.38, 0.08, 38.16], [-9.5, 4.17, 39.53], [-7.71, -1.77, 52.61], [-4.04, 5.85, 52.61], [-5.87, 0.14, 50.63], [-5.87, 3.94, 50.66], [-4.04, 5.85, 48.79], [-7.7, -1.76, 48.79], [-5.87, 3.94, 46.97], [-5.87, 0.14, 46.97], [-7.71, -1.76, 45.1], [-4.04, 5.84, 45.1], [-5.9, 0.15, 43.3], [-5.93, 3.93, 43.3], [-4.18, 5.78, 41.51], [-7.78, -1.66, 41.29], [-5.42, 4.1, 38.78], [-5.95, 0.16, 39.75], [-4.05, 2.04, 52.61], [-0.38, 2.05, 52.61], [-2.21, 3.95, 50.63], [-2.21, 0.14, 50.66], [-0.38, 2.04, 48.79], [-4.04, 2.04, 48.79], [-2.21, 0.14, 46.97], [-2.21, 3.94, 46.97], [-4.04, 2.04, 45.1], [-0.38, 2.04, 45.1], [-2.2, 3.94, 43.25], [-2.19, 0.12, 43.22], [-0.15, 2.24, 41.36], [-4.14, 2.03, 41.42], [-1.95, -0.19, 39.47], [-2.25, 3.84, 39.98]], "relaxed_positions_A": [[-8.78, 0.0, 7.87], [-6.58, 1.27, 9.58], [-8.78, 2.54, 11.64], [-8.79, 0.0, 13.68], [-6.59, 1.27, 15.4], [-8.79, 2.54, 18.41], [-6.59, 3.8, 20.13], [-6.59, 1.27, 22.17], [-8.79, 2.54, 24.21], [-6.59, 3.8, 25.93], [-6.59, 1.27, 28.94], [-8.79, 2.54, 30.66], [-8.76, -0.02, 32.72], [-6.52, 0.21, 35.1], [-8.05, 2.08, 38.41], [-4.39, 0.0, 7.87], [-2.19, 1.27, 9.58], [-4.39, 2.54, 11.64], [-4.39, 0.0, 13.68], [-2.2, 1.27, 15.4], [-4.39, 2.54, 18.41], [-2.2, 3.8, 20.13], [-2.2, 1.27, 22.17], [-4.39, 2.54, 24.21], [-2.2, 3.8, 25.93], [-2.2, 1.27, 28.94], [-4.39, 2.54, 30.66], [-4.29, -0.07, 32.66], [-2.58, 1.6, 34.38], [-4.42, 0.93, 37.53], [-6.58, 3.81, 7.87], [-4.39, 5.08, 9.58], [-6.59, -1.26, 11.64], [-6.59, 3.8, 13.68], [-4.39, 5.07, 15.4], [-6.59, -1.27, 18.41], [-4.39, 0.0, 20.13], [-4.39, 5.07, 22.17], [-6.59, -1.27, 24.21], [-4.39, 0.0, 25.93], [-4.39, 5.07, 28.94], [-6.59, -1.27, 30.66], [-6.62, 3.86, 32.72], [-5.24, 2.96, 35.23], [-7.64, -1.68, 38.27], [-10.98, -3.8, 7.87], [-8.78, -2.53, 9.58], [-10.98, -1.26, 11.64], [-10.98, -3.8, 13.68], [-8.79, -2.54, 15.4], [-10.98, -1.27, 18.41], [-8.79, 0.0, 20.13], [-8.79, -2.54, 22.17], [-10.98, -1.27, 24.21], [-8.79, 0.0, 25.93], [-8.79, -2.54, 28.94], [0.0, 2.54, 30.66], [-0.01, 0.01, 32.71], [-8.96, 4.34, 34.76], [-0.21, 0.93, 37.04], [-2.19, 3.81, 7.87], [-10.98, 1.27, 9.58], [-2.19, 6.34, 11.64], [-2.2, 3.8, 13.68], [0.0, 5.07, 15.4], [-2.2, 6.34, 18.41], [0.0, 7.61, 20.13], [0.0, 5.07, 22.17], [-2.2, 6.34, 24.21], [0.0, 7.61, 25.93], [-10.98, 1.27, 28.94], [-2.2, 6.34, 30.66], [-2.09, 3.86, 32.66], [-9.28, 1.37, 35.4], [-2.45, 4.82, 37.47], [-0.4, 5.84, 52.71], [-7.72, 2.04, 52.71], [-9.55, 3.94, 50.73], [-9.55, 0.13, 50.76], [-7.72, 2.04, 48.89], [-0.39, 5.84, 48.89], [-9.55, 0.13, 47.07], [-9.55, 3.94, 47.07], [-0.4, 5.84, 45.2], [-7.72, 2.03, 45.2], [-9.58, 3.95, 43.34], [-9.5, 0.13, 43.41], [-7.78, 2.07, 41.34], [-11.1, 1.85, 41.4], [-10.43, -0.04, 38.28], [-9.62, 4.07, 39.56], [-7.72, -1.77, 52.71], [-4.06, 5.85, 52.71], [-5.89, 0.14, 50.73], [-5.89, 3.94, 50.76], [-4.06, 5.84, 48.89], [-7.72, -1.77, 48.89], [-5.89, 3.94, 47.07], [-5.89, 0.13, 47.07], [-7.72, -1.77, 45.2], [-4.06, 5.84, 45.2], [-5.9, 0.14, 43.34], [-5.94, 3.93, 43.36], [-4.22, 5.75, 41.5], [-7.76, -1.77, 41.28], [-5.37, 3.81, 38.71], [-5.97, 0.15, 39.75], [-4.06, 2.03, 52.71], [-0.4, 2.04, 52.71], [-2.23, 3.94, 50.73], [-2.23, 0.13, 50.76], [-0.4, 2.04, 48.89], [-4.05, 2.04, 48.89], [-2.23, 0.13, 47.07], [-2.23, 3.94, 47.07], [-4.06, 2.03, 45.2], [-0.4, 2.03, 45.2], [-2.23, 3.94, 43.34], [-2.2, 0.1, 43.26], [-0.23, 2.14, 41.39], [-4.14, 2.02, 41.47], [-2.14, -0.11, 39.37], [-2.25, 3.91, 40.07]], "largest_force_eV_per_A": 0.064}, "notes_on_the_results": {"warnings": ["Spin–orbit coupling may close or invert Bi₂Te₃'s gap, so its edges may be out by a few tenths of an eV.", "The joined cell has rearranged, moving an atom of Bi in Bi₂Te₃ by 2.3 Å and an atom of La in LaMg₃ by 1.6 Å, and another search could end elsewhere.", "The crystals have begun to react or mix, and the values include that. These atoms have lost at least half of their shortest bonds to their own crystal, and are bonded to the other: 3 Te of Bi₂Te₃ (from Bi to Mg) and 2 Bi of Bi₂Te₃ (from Te to La).", "The comparison with measurements had no search of the whole zone, and took every spin–orbit shift from r²SCAN, so it doesn't test how the edges of Bi₂Te₃ are found here."], "why_null": "Values of electron_barrier_eV, hole_barrier_eV, interface_dipole_eV and other_endings that aren't known to be sound are left out."}, "run_times": ["structure search with the learned potential PET-MAD and D3 (123 atoms): 268 s on 16 vCPUs (AMD EPYC).", "r²SCAN+rVV10 potentials and edges of a bulk crystal in our DFT code (5 atoms): 7 s on 16 vCPUs (AMD EPYC).", "HSE06 band edges of a bulk crystal in our DFT code (5 atoms): 10 s on 16 vCPUs (AMD EPYC).", "r²SCAN+rVV10 relaxation of a slab in our DFT code, 5 runs (48 to 123 atoms): 28 to 378 s each on 16 vCPUs (AMD EPYC).", "r²SCAN+rVV10 single point of a slab in our DFT code, 2 runs (123 atoms): 317 to 408 s each on 60 vCPUs (AMD EPYC).", "r²SCAN+rVV10 single point of a slab in our DFT code, 3 runs (48 to 75 atoms): 114 to 266 s each on 16 vCPUs (AMD EPYC, Intel Xeon).", "HSE06 band edges of Bi₂Te₃, at listed points and over the zone, in our DFT code (5 atoms): 14 s on 16 vCPUs (AMD EPYC).", "HSE06 band edges of Bi₂Te₃ over the zone, without and with spin–orbit coupling, each started from r²SCAN, in our DFT code (5 atoms): 174 s on 16 vCPUs (Intel Xeon)."]}